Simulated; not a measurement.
{"title": "Diffusion of F through TaSi₂, as an interstitial", "series": ["F in silicides, between the sites", "Light impurities in TaSi₂, between the sites"], "method": "Plane-wave PAW DFT in VASP 6.6.1, in a neutral periodic cell of the ideal crystal, of fixed size, with no spin–orbit coupling. The supercells have no spin, though PBEsol tested the guest's main structures for a moment. The learned potentials PET-OMat-S 1.0 and PET-MAD-S 1.6 proposed structures and shaped the optimiser's steps, and give none of the values. r²SCAN relaxed them with quicker settings: a coarse 2×2×2 k-mesh, a smearing of 0.2 eV, a cutoff of 400 eV, and softer PAW datasets, some with fewer semicore shells. Those also gave the guest's force constants, by central differences with the host held still. Its final energies are single points at 500 eV, with the recommended or harder datasets, on a 5×4×4 mesh in the coarse mesh's density (Harris's energy), extrapolated from a smearing of 0.1 eV to none. For those each structure was given any symmetry that it had within 0.1 Å, and stretched to those datasets' lattice, which was relaxed at 800 eV. r²SCAN+rVV10, PBEsol and RPBE gave single points at those structures on the coarse mesh, stretched to each one's own lattice (for r²SCAN+rVV10 only to first order, by the pressure), and take r²SCAN's correction for the mesh and its force constants. Each relaxed its own gases and elements.", "search": "Between them the potentials found 10 forms and tried 86 paths. r²SCAN's runs on those that could matter numbered 14 for single points, 2 for relaxations and 4 for searches for saddles. Each new saddle that converged was followed down to its ends. Twenty random cases were searched again, harder and from another seed but with the same potentials. They gave no path that was over 0.02 eV (1%) lower. The guest may push out a host atom that stays near, but the crystal has no other defect. In a real film, grain boundaries are often much faster than the lattice.", "definitions": "A migration barrier is the highest saddle of the lowest path found on which the guest can travel without end in those directions, over its lowest form. Directions are on the conventional cell's three axes. The diffusivity is a lone interstitial's, from harmonic transition-state theory for each hop found, summed over the crystal's network of them. It counts only the guest's own vibrations, and leaves out the host's, tunnelling, recrossing, expansion, melting and changes of phase. The theory fails where a barrier is under a few kT, and an error of 0.1 eV is 0.75 decades at 400 °C. The activation energy and D₀ are those of the tangent to ln D against 1/kT. The permeability is the interstitials' steady flux times a film's thickness, with 1 bar of each named gas on one side and no guest on the other. It assumes a dilute solution, surfaces in equilibrium with the gases, and that no compound of the guest forms, so under a reactive gas it's only a coefficient, to be scaled down to the guest's real activity. A relaxation volume is the defect's swelling of the crystal at a fixed shape: the rise in the cell's pressure times its volume, over the bulk modulus for an even scaling of the perfect crystal. A free crystal's can differ much where the crystal is anisotropic or its atoms shift under pressure, and a small one even in sign. The strain energy is roughly what the even swelling would release, and hasn't been taken off.", "known_errors": "We found no sound measurement for this sort of guest and host, so these values are unchecked. In tests, a still finer mesh moved barriers by up to 0.04 eV (3%) in eight cases, harder datasets at 600 eV by up to 0.01 eV (1%) in six, and a self-consistent density by as much in five. The fine mesh's own correction can be 0.2 eV (about 10%), so the path that the coarse one chose may not be quite the lowest. The cell's size wasn't tested. Relaxation volumes come from the coarse mesh, and were up to 12% off for five interstitials, and probably about 20% for copper's vacancy, though one doubtful test gave 50%. A hop that seemed to lie well under the highest had only one single point, which can miss its top.", "host": {"name": "TaSi₂", "structure": "CrSi₂ type", "space_group": "P6_222 (180)", "r²SCAN lattice constants, Å": [4.782, 4.781, 6.559], "r²SCAN bulk modulus, under a uniform stretch with no relaxation, GPa": 198, "supercell": "162 sites, about 13 Å or more from their images", "formation energy, eV per atom": {"r²SCAN": -0.45, "r²SCAN+rVV10": -0.48, "PBEsol": -0.58, "RPBE": -0.45}, "r²SCAN mean Bader charges, e": {"Ta": 0.93, "Si": -0.47}}, "traps": "In r²SCAN, the Si vacancy binds this guest by 2.76 eV. In r²SCAN, the Ta vacancy binds this guest by 2.37 eV. With vacancies in equilibrium, r²SCAN has at most about 10^-6 of the guests as interstitials at 400 °C. So a measured diffusivity would be that much lower, unless the guest moves faster with vacancies, which wasn't calculated. Such traps lower the effective diffusivity, but not the steady permeation by interstitials.", "values": {"migration barrier in all three dimensions, eV": {"static": {"r²SCAN": 0.6, "r²SCAN+rVV10": 0.6, "PBEsol": 0.5, "RPBE": 0.52}, "with zero-point energies": {"r²SCAN": 0.58, "r²SCAN+rVV10": 0.58, "PBEsol": 0.47, "RPBE": 0.5}}, "agreement": "r²SCAN, r²SCAN+rVV10, PBEsol and RPBE put the lowest static barrier from 0.50 to 0.60 eV, a spread of 17% of r²SCAN's value.", "diffusivity in the fastest direction": {"direction, in r²SCAN at 400 °C": "All lie within 0.2 decades.", "log₁₀ D, with D in m²/s": {"100 °C": {"r²SCAN": -14.4, "r²SCAN+rVV10": -14.4, "PBEsol": -13.2, "RPBE": -13.4}, "400 °C": {"r²SCAN": -10.9, "r²SCAN+rVV10": -10.9, "PBEsol": -10.4, "RPBE": -10.4}, "800 °C": {"r²SCAN": -9.3, "r²SCAN+rVV10": -9.3, "PBEsol": -9.0, "RPBE": -9.0}}, "activation energy at 400 °C, eV": {"r²SCAN": 0.56, "r²SCAN+rVV10": 0.56, "PBEsol": 0.48, "RPBE": 0.48}, "log₁₀ D₀ at 400 °C, with D₀ in m²/s": {"r²SCAN": -6.7, "r²SCAN+rVV10": -6.7, "PBEsol": -6.8, "RPBE": -6.7}}, "diffusivity in the slowest direction": {"direction, in r²SCAN at 400 °C": "All lie within 0.2 decades.", "log₁₀ D, with D in m²/s": {"100 °C": {"r²SCAN": -14.6, "r²SCAN+rVV10": -14.6, "PBEsol": -13.3, "RPBE": -13.6}, "400 °C": {"r²SCAN": -11.0, "r²SCAN+rVV10": -11.0, "PBEsol": -10.4, "RPBE": -10.5}, "800 °C": {"r²SCAN": -9.4, "r²SCAN+rVV10": -9.4, "PBEsol": -9.2, "RPBE": -9.1}}, "activation energy at 400 °C, eV": {"r²SCAN": 0.6, "r²SCAN+rVV10": 0.59, "PBEsol": 0.45, "RPBE": 0.51}, "log₁₀ D₀ at 400 °C, with D₀ in m²/s": {"r²SCAN": -6.5, "r²SCAN+rVV10": -6.5, "PBEsol": -7.0, "RPBE": -6.6}}, "log₁₀ of the permeability in the fastest direction, in atoms m⁻¹ s⁻¹": {"under F₂": {"100 °C": {"r²SCAN": -2.7, "r²SCAN+rVV10": -1.8, "PBEsol": -3.3, "RPBE": -7.6}, "400 °C": {"r²SCAN": 6.5, "r²SCAN+rVV10": 7.0, "PBEsol": 6.1, "RPBE": 3.8}, "800 °C": {"r²SCAN": 10.9, "r²SCAN+rVV10": 11.2, "PBEsol": 10.6, "RPBE": 9.1}}, "under HF and H₂": {"100 °C": {"r²SCAN": -40.1, "r²SCAN+rVV10": -39.2, "PBEsol": -40.4, "RPBE": -43.3}, "400 °C": {"r²SCAN": -14.4, "r²SCAN+rVV10": -13.9, "PBEsol": -14.6, "RPBE": -16.1}, "800 °C": {"r²SCAN": -2.3, "r²SCAN+rVV10": -2.0, "PBEsol": -2.5, "RPBE": -3.5}}}}, "the lowest form, in r²SCAN": {"form": "The guest lies 1.13 Å from the nearest site, which is one of Si.", "guest's nearest atoms' distances, Å": {"Si": [1.72], "Ta": [2.12, 2.14]}, "guest's Bader charge, e": -0.96, "guest's Bader volume, Å³": 8.2, "quanta of the guest's vibrations, meV": [34, 58, 63], "relaxation volume, Å³": 13.0, "strain energy of the fixed cell, eV": 0.04, "atoms around the guest (x y z from it, Å)": "Si 1.28 -0.60 0.98; Ta -0.44 -1.19 -1.71; Ta -1.71 1.11 0.64; Si -0.46 1.91 -1.63; Si -1.73 -1.82 0.59; Si 0.71 2.47 0.66; Si 2.10 0.26 -1.64; Ta 0.81 1.04 2.88; Si -2.78 0.24 -1.58; Si -1.62 -0.40 2.78; Ta 0.80 -3.14 0.62; Ta 3.20 1.00 0.61; Si 2.00 -2.35 -1.56"}, "the highest saddle for travel in all three dimensions, in r²SCAN": {"on a hop in which": "the guest moves 2.39 Å", "form": "The guest lies 1.4 Å from the nearest site, which is one of Si.", "guest's nearest atoms' distances, Å": {"Si": [1.83, 1.83], "Ta": [2.07]}, "guest's Bader charge, e": -1.02, "guest's Bader volume, Å³": 8.2, "quanta of the guest's vibrations across the path, meV": [42, 63], "relaxation volume, Å³": 13.0, "strain energy of the fixed cell, eV": 0.04, "atoms around the guest (x y z from it, Å)": "Si -1.82 -0.09 -0.18; Si 0.99 1.53 0.18; Ta 1.04 -1.79 0.00; Si -0.22 -0.94 2.31; Si 0.92 -0.27 -2.31; Si -1.37 1.13 -2.21; Si -0.29 1.75 2.21; Ta -1.49 2.58 0.00; Ta -1.45 -1.66 -2.23; Ta 2.16 0.43 2.23; Si -1.49 -3.02 0.00; Si 3.36 -0.22 0.00; Ta -2.63 0.43 2.18; Ta 0.94 2.50 -2.18"}, "path": {"about": "These hops can be repeated without end, with any steps between forms that differ by under 0.35 Å, which are taken to have no barrier and aren't listed. Energies here are r²SCAN's with the quicker settings, which can be 0.1 eV or more off, over form A, which is the lowest. A form with no energy wasn't fully relaxed in DFT, and its shape may be a learned potential's.", "forms": {"A": {"energy, eV": 0.0, "form": "The guest lies 1.13 Å from the nearest site, which is one of Si.", "guest's nearest atoms' distances, Å": {"Si": [1.72], "Ta": [2.12, 2.14]}}, "B": {"energy, eV": 0.15, "form": "The guest lies 1.16 Å from the nearest site, which is one of Si.", "guest's nearest atoms' distances, Å": {"Si": [1.8, 1.86], "Ta": [2.12]}}}, "hops": [{"from": "A", "to": "A", "in which": "the guest moves 1.35 Å", "top, eV": 0.39}, {"from": "A", "to": "B", "in which": "the guest moves 1.43 Å", "top, eV": 0.47}, {"from": "B", "to": "B", "in which": "the guest moves 2.39 Å", "top, eV": 0.62}, {"from": "B", "to": "A", "in which": "the guest moves 1.43 Å", "top, eV": 0.47}]}, "run_times": ["a perfect crystal, relaxed in r²SCAN in VASP, 4 runs (1 to 9 atoms): 60 to 698 s each on 32 vCPUs (AMD EPYC, Intel Xeon).", "a perfect crystal, relaxed in PBEsol in VASP, 3 runs (1 to 9 atoms): 35 to 310 s each on 32 vCPUs (AMD EPYC, Intel Xeon).", "a perfect crystal, relaxed in RPBE in VASP, 3 runs (1 to 9 atoms): 33 to 345 s each on 32 vCPUs (AMD EPYC, Intel Xeon).", "a perfect crystal, relaxed in r²SCAN+rVV10 in VASP, 3 runs (1 to 9 atoms): 73 to 308 s each on 32 vCPUs (AMD EPYC, Intel Xeon).", "a reference gas, relaxed in r²SCAN in VASP, with its vibrations, 3 runs (2 atoms): 197 to 355 s each on 16 vCPUs (AMD EPYC, Intel Xeon).", "a reference gas, relaxed in PBEsol in VASP, with its vibrations, 3 runs (2 atoms): 142 to 195 s each on 16 vCPUs (AMD EPYC, Intel Xeon).", "a reference gas, relaxed in RPBE in VASP, with its vibrations, 3 runs (2 atoms): 90 to 153 s each on 16 vCPUs (AMD EPYC).", "a reference gas, relaxed in r²SCAN+rVV10 in VASP, with its vibrations, 3 runs (2 atoms): 550 to 829 s each on 16 vCPUs (AMD EPYC).", "single points in r²SCAN and r²SCAN+rVV10 in VASP, with Bader charges by critic2, and r²SCAN's levels on the fine mesh, 7 runs (162 to 163 atoms): 3,279 to 8,989 s each on 32 vCPUs (AMD EPYC, Intel Xeon).", "a PBEsol single point in VASP, on the coarse mesh, 7 runs (162 to 163 atoms): 904 to 1,219 s each on 16 vCPUs (AMD EPYC, Intel Xeon).", "a RPBE single point in VASP, on the coarse mesh, 7 runs (162 to 163 atoms): 842 to 1,518 s each on 16 vCPUs (AMD EPYC, Intel Xeon).", "a search for forms and paths with the learned potential PET-OMat-S 1.0, which only proposes structures (163 atoms): 559 s on 8 vCPUs (Intel Xeon).", "a search for forms and paths with the learned potential PET-MAD-S 1.6, which only proposes structures (163 atoms): 1,616 s on 8 vCPUs (AMD EPYC).", "the choice of the next runs, with any further paths from the learned potential PET-OMat-S 1.0, 4 runs: 1 to 2 s each on 4 vCPUs (AMD EPYC, Intel Xeon).", "a r²SCAN single point in VASP, to screen a proposed structure, 14 runs (163 atoms): 734 to 1,855 s each on 16 vCPUs (AMD EPYC, Intel Xeon).", "a r²SCAN relaxation in VASP, with the guest's force constants, 2 runs (163 atoms): 4,112 to 5,913 s each on 32 vCPUs (Intel Xeon).", "a r²SCAN search for a saddle in VASP, with the guest's force constants and a descent to its ends, 4 runs (163 atoms): 5,403 to 11,641 s each on 32 vCPUs (AMD EPYC, Intel Xeon).", "PBEsol single points in VASP, with and without spin, 2 runs (163 atoms): 3,153 to 3,160 s each on 16 vCPUs (AMD EPYC, Intel Xeon)."]}